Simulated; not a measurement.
{"formula": "Ba2ZnF6", "space_group": "Cmce", "property": "dielectric response", "method": {"name": "r²SCAN perturbation theory, at 0 K", "program": "dft", "known_error": "In our tests against measurements, in r²SCAN, electronic permittivities of main-group and closed-shell compounds were typically 4% too high (65 crystals), and static ones under 20 were 4% off (85, mostly measured at room temperature)."}, "notes": ["The indices and the reflectance, at normal incidence, hold well below the gap and above the vibrations, and the polarisability is by Clausius and Mossotti's relation. A single permittivity is a mean over directions, and the single index and the reflectance follow from the mean electronic permittivity. The principal indices are listed lowest first, and the birefringence is their spread.", "Tensors have x along a and y in the plane of a and b, and a Born tensor is that of the atom at its site's listed position, with a row for each direction of the field. An element's sites are numbered in the structure's order.", "The listed frequencies are harmonic, at Γ and transverse, with each degenerate set given once. Stability away from Γ wasn't calculated.", "The remaining notes are on the crystal's structure and ground state.", "The gap of a halide in r²SCAN is typically 25 to 35% too narrow, by our tests."], "structure": {"cell": {"a": 16.207, "b": 5.787, "c": 5.787}, "sites": [["Ba", "8d", 0.3491, 0, 0], ["Zn", "4a", 0, 0, 0], ["F", "8d", 0.1192, 0, 0], ["F", "8e", 0.25, 0.2483, 0.25], ["F", "8f", 0, 0.1968, 0.6968]], "relaxed_in": "r²SCAN", "starting_structure": "a guess, made by putting other elements into another crystal's structure, and relaxing or resizing it with learned potentials"}, "values": {"static_permittivity": 12.5, "electronic_permittivity": 2.51, "ionic_permittivity": 9.94, "refractive_index": 1.59, "principal_refractive_indices": [1.584, 1.586, 1.587], "birefringence": 0.003, "reflectance_below_the_gap": 0.051, "electronic_polarisability_Å3_per_formula_unit": 10.9, "static_permittivity_tensor": [[10.4, 0, 0], [0, 13.5, 0], [0, 0, 13.5]], "electronic_permittivity_tensor": [[2.51, 0, 0], [0, 2.52, 0], [0, 0, 2.52]], "born_charges_e": [{"site": "Ba", "mean": 2.68, "tensor": [[2.69, 0, 0], [0, 2.67, -0.04], [0, -0.03, 2.67]]}, {"site": "Zn", "mean": 2.25, "tensor": [[2.23, 0, 0], [0, 2.26, -0.04], [0, 0.04, 2.26]]}, {"site": "F1", "mean": -1.21, "tensor": [[-1.24, 0, 0], [0, -1.19, 0.01], [0, -0.01, -1.19]]}, {"site": "F2", "mean": -1.34, "tensor": [[-1.41, 0, 0.01], [0, -1.3, 0], [0.01, 0, -1.3]]}, {"site": "F3", "mean": -1.26, "tensor": [[-1.16, 0, 0], [0, -1.31, 0.32], [0, 0.32, -1.3]]}], "infrared_active_frequencies_cm-1": [77, 79, 88, 101, 129, 130, 135, 157, 158, 182, 187, 199, 219, 219, 224, 228, 233, 248, 329, 355, 355, 477], "permittivity_that_each_adds": [1.13, 1.24, 0.13, 1.78, 0.0, 0.05, 0.07, 1.58, 1.64, 0.4, 0.33, 0.0, 0.3, 0.3, 0.02, 0.0, 0.62, 0.0, 0.17, 0.07, 0.07, 0.06], "other_optical_frequencies_cm-1": [54, 71, 80, 84, 86, 89, 99, 119, 135, 152, 158, 165, 165, 170, 199, 227, 233, 235, 239, 251, 261, 285, 289, 289, 321, 343, 422, 465, 475], "highest_polar_longitudinal_frequency_cm-1": 506}, "ground_state": {"method": "r²SCAN", "program": "dft", "energy_above_hull_meV_per_atom": 0, "magnetic_order": "none"}, "notes_on_the_results": {"notes": ["Of the 9.94 that the ions add to the mean permittivity, 1.78 comes from the vibration at 101 cm⁻¹ (kinetic energy 40% F, 34% Ba and 26% Zn), 1.64 from that at 158 cm⁻¹ (63% F and 35% Zn) and 1.58 from that at 157 cm⁻¹ (68% F and 30% Zn). The lowest vibration that adds 0.1 or more is at 77 cm⁻¹ (38% Ba, 34% F and 28% Zn), and adds 1.13. The polar vibrations' mean frequency, weighted by what each adds and taken over inverse squares, is 114 cm⁻¹.", "The lowest optical vibration's kinetic energy is 85% F and 15% Ba, and the highest one's 71% F and 29% Zn.", "The structure's symmetry forbids piezoelectricity."]}, "run_times": {"this_property": ["r²SCAN DFPT Γ-point phonons, permittivity and Born charges with their ground state (18 atoms, 36 k-points, further k-points of its own for the field's response): 46 s on 16 vCPUs (Intel Xeon)."]}}